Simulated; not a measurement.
{"series": "Clusters of 3 atoms on α-cristobalite SiO₂(101) with 4.9 Si–CH₃ per nm²", "what_changes": "the metal", "about": "These values are gathered from the members' own records, and the series may have further members that aren't given here. A pair of members is compared in the methods that have both. The methods disagree on it if two put it in opposite orders, each by more than any stated margin, and it's otherwise too close to tell if one is within that margin. Signs are counted likewise. A percentage is null where the mean size is within the margin. Agreement between methods doesn't show that they're right.", "quantities": [{"quantity": "heaped less flat, for the whole cluster (positive if flat is lower), in eV", "methods_and_checks": ["Slab DFT in our DFT code, on the lowest flat and heaped clusters that a search with learned potentials and DFT found. Each semilocal method relaxed those, and any hybrid's or VASP's values are single points. A positive binding is a gain. One that breaks or much stretches a bond of the slab counts as reacted, and is used only where no other was found, or where most clusters react. A cluster is heaped if an atom sits on top of others, or stands over 1.2 Å above one and clearly further from the slab, so an upright one counts. Any other is called flat, and can be tilted, puckered or even three-dimensional. Either may be a saddle. This method missed our own marks against measurements. In r²SCAN+rVV10, dimers' binding on metals had a median error of 47% (0.09 eV; always guessing the measured median gives 34%), too strong in 6 of 14, with the right sign in 10 of 11 changes over 0.1 eV. Lone atoms' binding, nearly all on metals, had a median error of 26% (0.53 eV; always guessing the measured median gives 15%), too strong in 21 of 26, with the right sign in 48 of 62 changes over 0.1 eV. Whether the flat cluster of six is the lower gave the observed wetting in 50 of 59 pairs, and wrongly said 'wets' in 9 and 'does not wet' in 0, while guessing that metals alone are wetted gets 50. No nitride, silica or passivated face was among these. The search can miss a form's lowest cluster, and the slab, its mesh or a sheet's cell can be too small. A search of twice the effort from another seed, on 25 random pairs whose surface mostly stays intact, ended over 0.1 eV lower for 8 of 129 structures and as much higher for 1 (by at most 1.2 eV, or 11% of that one's binding against free atoms). It found 6 forms that the first hadn't, and missed 3. With a denser mesh (and a metal one layer thicker) or a wider sheet, the binding per atom of 12 clusters of four against free atoms moved by at most 0.09 eV (2%). Heaped less flat moved by at most 0.11 eV (10% of its mean size), but for one case whose new search missed the lowest heap, by 2.0 eV."], "members": [{"member": "Co", "note": "Its flat form's atoms differ in height by 1.4 Å, so that form isn't a level layer. A reacted structure lies 1.4 eV lower in r²SCAN+rVV10. Its own record lists doubts.", "r²SCAN+rVV10": -0.13, "PBEsol": 0.5}, {"member": "Cu", "note": "Its flat form's atoms differ in height by 1.0 Å, so that form isn't a level layer.", "r²SCAN+rVV10": -0.3, "PBEsol": -0.2, "rev-vdW-DF2": -0.28}, {"member": "Ir", "note": "A reacted structure lies 2.1 eV lower in r²SCAN+rVV10. Its own record lists doubts.", "r²SCAN+rVV10": -0.21, "rev-vdW-DF2": -0.28}, {"member": "Mo", "note": "A reacted structure lies 1.0 eV lower in r²SCAN+rVV10. Its own record lists doubts.", "r²SCAN+rVV10": -0.28, "PBEsol": -0.16, "rev-vdW-DF2": -0.2}, {"member": "Rh", "note": "A reacted structure lies 1.0 eV lower in r²SCAN+rVV10. Its own record lists doubts.", "r²SCAN+rVV10": -0.45, "PBEsol": -0.39, "rev-vdW-DF2": -0.53}, {"member": "Ru", "note": "Its flat form's atoms differ in height by 0.9 Å, so that form isn't a level layer. A reacted structure lies 0.6 eV lower in r²SCAN+rVV10. Its own record lists doubts.", "r²SCAN+rVV10": -1.39, "PBEsol": -1.05, "rev-vdW-DF2": -0.83}, {"member": "W", "note": "Its flat form's atoms differ in height by 1.1 Å, so that form isn't a level layer. A reacted structure lies 1.5 eV lower in r²SCAN+rVV10. Its own record lists doubts.", "r²SCAN+rVV10": -0.34, "PBEsol": -0.55, "rev-vdW-DF2": -0.41}], "agreement": {"margin": 0.05, "all methods": {"on_each_member's_sign": {"agree": 6, "disagree": 1}, "on_each_pair's_order": {"agree": 15, "disagree": 2, "too_close_to_tell": 3}}, "PBEsol against r²SCAN+rVV10": {"on_each_member's_sign": {"agree": 5, "disagree": 1}, "on_each_pair's_order": {"agree": 12, "disagree": 1, "too_close_to_tell": 2}, "mean_difference": 0.173, "mean_absolute_difference_as_percent_of_the_mean_size": 50.5, "mean_absolute_difference_in_changes_between_members_as_percent_of_their_mean_size": 73.9}, "rev-vdW-DF2 against r²SCAN+rVV10": {"on_each_member's_sign": {"agree": 6, "disagree": 0}, "on_each_pair's_order": {"agree": 11, "disagree": 1, "too_close_to_tell": 3}, "mean_difference": 0.0733, "mean_absolute_difference_as_percent_of_the_mean_size": 29.6, "mean_absolute_difference_in_changes_between_members_as_percent_of_their_mean_size": 58.0}}}, {"quantity": "binding per atom, against lone adatoms, in eV", "methods_and_checks": ["Slab DFT in our DFT code, on the lowest flat and heaped clusters that a search with learned potentials and DFT found. Each semilocal method relaxed those, and any hybrid's or VASP's values are single points. A positive binding is a gain. One that breaks or much stretches a bond of the slab counts as reacted, and is used only where no other was found, or where most clusters react. A cluster is heaped if an atom sits on top of others, or stands over 1.2 Å above one and clearly further from the slab, so an upright one counts. Any other is called flat, and can be tilted, puckered or even three-dimensional. Either may be a saddle. This method missed our own marks against measurements. In r²SCAN+rVV10, dimers' binding on metals had a median error of 47% (0.09 eV; always guessing the measured median gives 34%), too strong in 6 of 14, with the right sign in 10 of 11 changes over 0.1 eV. Lone atoms' binding, nearly all on metals, had a median error of 26% (0.53 eV; always guessing the measured median gives 15%), too strong in 21 of 26, with the right sign in 48 of 62 changes over 0.1 eV. Whether the flat cluster of six is the lower gave the observed wetting in 50 of 59 pairs, and wrongly said 'wets' in 9 and 'does not wet' in 0, while guessing that metals alone are wetted gets 50. No nitride, silica or passivated face was among these. The search can miss a form's lowest cluster, and the slab, its mesh or a sheet's cell can be too small. A search of twice the effort from another seed, on 25 random pairs whose surface mostly stays intact, ended over 0.1 eV lower for 8 of 129 structures and as much higher for 1 (by at most 1.2 eV, or 11% of that one's binding against free atoms). It found 6 forms that the first hadn't, and missed 3. With a denser mesh (and a metal one layer thicker) or a wider sheet, the binding per atom of 12 clusters of four against free atoms moved by at most 0.09 eV (2%). Heaped less flat moved by at most 0.11 eV (10% of its mean size), but for one case whose new search missed the lowest heap, by 2.0 eV."], "members": [{"member": "Co", "note": "Its flat form's atoms differ in height by 1.4 Å, so that form isn't a level layer. A reacted structure lies 1.4 eV lower in r²SCAN+rVV10. Its own record lists doubts.", "r²SCAN+rVV10": 1.25, "PBEsol": 2.05, "rev-vdW-DF2": 1.66}, {"member": "Cu", "note": "Its flat form's atoms differ in height by 1.0 Å, so that form isn't a level layer.", "r²SCAN+rVV10": 1.26, "PBEsol": 1.37, "rev-vdW-DF2": 1.26}, {"member": "Ir", "note": "A reacted structure lies 2.1 eV lower in r²SCAN+rVV10. Its own record lists doubts.", "r²SCAN+rVV10": 2.72, "rev-vdW-DF2": 3.12}, {"member": "Mo", "note": "A reacted structure lies 1.0 eV lower in r²SCAN+rVV10. Its own record lists doubts.", "r²SCAN+rVV10": 1.47, "PBEsol": 2.62, "rev-vdW-DF2": 2.35}, {"member": "Rh", "note": "A reacted structure lies 1.0 eV lower in r²SCAN+rVV10. Its own record lists doubts.", "r²SCAN+rVV10": 0.78, "PBEsol": 0.62, "rev-vdW-DF2": 0.97}, {"member": "Ru", "note": "Its flat form's atoms differ in height by 0.9 Å, so that form isn't a level layer. A reacted structure lies 0.6 eV lower in r²SCAN+rVV10. Its own record lists doubts.", "r²SCAN+rVV10": 1.79, "PBEsol": 1.76, "rev-vdW-DF2": 2.03}, {"member": "W", "note": "Its flat form's atoms differ in height by 1.1 Å, so that form isn't a level layer. A reacted structure lies 1.5 eV lower in r²SCAN+rVV10. Its own record lists doubts.", "r²SCAN+rVV10": 2.72, "PBEsol": 3.8, "rev-vdW-DF2": 3.56}], "agreement": {"margin": 0.04, "all methods": {"on_each_member's_sign": {"agree": 7, "disagree": 0}, "on_each_pair's_order": {"agree": 17, "disagree": 2, "too_close_to_tell": 2}}, "rev-vdW-DF2 against r²SCAN+rVV10": {"on_each_member's_sign": {"agree": 7, "disagree": 0}, "on_each_pair's_order": {"agree": 18, "disagree": 1, "too_close_to_tell": 2}, "mean_difference": 0.423, "mean_absolute_difference_as_percent_of_the_mean_size": 24.7, "mean_absolute_difference_in_changes_between_members_as_percent_of_their_mean_size": 44.2}, "PBEsol against r²SCAN+rVV10": {"on_each_member's_sign": {"agree": 6, "disagree": 0}, "on_each_pair's_order": {"agree": 12, "disagree": 2, "too_close_to_tell": 1}, "mean_difference": 0.492, "mean_absolute_difference_as_percent_of_the_mean_size": 35.9, "mean_absolute_difference_in_changes_between_members_as_percent_of_their_mean_size": 91.7}}}, {"quantity": "energy per atom over the bulk metal, in eV", "methods_and_checks": ["Slab DFT in our DFT code, on the lowest flat and heaped clusters that a search with learned potentials and DFT found. Each semilocal method relaxed those, and any hybrid's or VASP's values are single points. A positive binding is a gain. One that breaks or much stretches a bond of the slab counts as reacted, and is used only where no other was found, or where most clusters react. A cluster is heaped if an atom sits on top of others, or stands over 1.2 Å above one and clearly further from the slab, so an upright one counts. Any other is called flat, and can be tilted, puckered or even three-dimensional. Either may be a saddle. This method missed our own marks against measurements. In r²SCAN+rVV10, dimers' binding on metals had a median error of 47% (0.09 eV; always guessing the measured median gives 34%), too strong in 6 of 14, with the right sign in 10 of 11 changes over 0.1 eV. Lone atoms' binding, nearly all on metals, had a median error of 26% (0.53 eV; always guessing the measured median gives 15%), too strong in 21 of 26, with the right sign in 48 of 62 changes over 0.1 eV. Whether the flat cluster of six is the lower gave the observed wetting in 50 of 59 pairs, and wrongly said 'wets' in 9 and 'does not wet' in 0, while guessing that metals alone are wetted gets 50. No nitride, silica or passivated face was among these. The search can miss a form's lowest cluster, and the slab, its mesh or a sheet's cell can be too small. A search of twice the effort from another seed, on 25 random pairs whose surface mostly stays intact, ended over 0.1 eV lower for 8 of 129 structures and as much higher for 1 (by at most 1.2 eV, or 11% of that one's binding against free atoms). It found 6 forms that the first hadn't, and missed 3. With a denser mesh (and a metal one layer thicker) or a wider sheet, the binding per atom of 12 clusters of four against free atoms moved by at most 0.09 eV (2%). Heaped less flat moved by at most 0.11 eV (10% of its mean size), but for one case whose new search missed the lowest heap, by 2.0 eV."], "members": [{"member": "Co", "note": "Its flat form's atoms differ in height by 1.4 Å, so that form isn't a level layer. A reacted structure lies 1.4 eV lower in r²SCAN+rVV10. Its own record lists doubts.", "r²SCAN+rVV10": 3.1, "PBEsol": 3.31, "rev-vdW-DF2": 3.17}, {"member": "Cu", "note": "Its flat form's atoms differ in height by 1.0 Å, so that form isn't a level layer.", "r²SCAN+rVV10": 2.39, "PBEsol": 2.36, "rev-vdW-DF2": 2.08}, {"member": "Ir", "note": "A reacted structure lies 2.1 eV lower in r²SCAN+rVV10. Its own record lists doubts.", "r²SCAN+rVV10": 4.22, "rev-vdW-DF2": 4.13}, {"member": "Mo", "note": "A reacted structure lies 1.0 eV lower in r²SCAN+rVV10. Its own record lists doubts.", "r²SCAN+rVV10": 4.28, "PBEsol": 4.38, "rev-vdW-DF2": 4.18}, {"member": "Rh", "note": "A reacted structure lies 1.0 eV lower in r²SCAN+rVV10. Its own record lists doubts.", "r²SCAN+rVV10": 3.45, "PBEsol": 3.6, "rev-vdW-DF2": 3.43}, {"member": "Ru", "note": "Its flat form's atoms differ in height by 0.9 Å, so that form isn't a level layer. A reacted structure lies 0.6 eV lower in r²SCAN+rVV10. Its own record lists doubts.", "r²SCAN+rVV10": 4.08, "PBEsol": 4.43, "rev-vdW-DF2": 4.22}, {"member": "W", "note": "Its flat form's atoms differ in height by 1.1 Å, so that form isn't a level layer. A reacted structure lies 1.5 eV lower in r²SCAN+rVV10. Its own record lists doubts.", "r²SCAN+rVV10": 5.3, "PBEsol": 5.12, "rev-vdW-DF2": 4.88}], "agreement": {"margin": 0.04, "all methods": {"on_each_member's_sign": {"agree": 7, "disagree": 0}, "on_each_pair's_order": {"agree": 19, "disagree": 2}}, "rev-vdW-DF2 against r²SCAN+rVV10": {"on_each_member's_sign": {"agree": 7, "disagree": 0}, "on_each_pair's_order": {"agree": 19, "disagree": 1, "too_close_to_tell": 1}, "mean_difference": -0.104, "mean_absolute_difference_as_percent_of_the_mean_size": 4.3, "mean_absolute_difference_in_changes_between_members_as_percent_of_their_mean_size": 21.2}, "PBEsol against r²SCAN+rVV10": {"on_each_member's_sign": {"agree": 6, "disagree": 0}, "on_each_pair's_order": {"agree": 14, "disagree": 1}, "mean_difference": 0.1, "mean_absolute_difference_as_percent_of_the_mean_size": 4.5, "mean_absolute_difference_in_changes_between_members_as_percent_of_their_mean_size": 18.3}}}]}